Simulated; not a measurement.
{"subject": "Segregation of Zr to the Σ9 (221)[1-10] symmetric tilt boundary of Mo (bcc)", "series": ["Guests at the Σ9 (221)[1-10] symmetric tilt boundary of Mo (bcc), in which the guest changes", "Zr at the grain boundaries of Mo (bcc), in which the boundary changes", "Zr at the Σ9 (221)[1-10] symmetric tilt boundary of bcc metals, in which the host changes"], "method": "Plane-wave PAW r²SCAN, at a cutoff of 450 eV, with no spin–orbit coupling, zero-point energy or entropy. The periodic cell has 144 sites and one guest for every 0.89 nm² of the boundary, 9.5 Å from its images. Its size is fixed, and its second boundary, whose atoms are held, is 12.9 Å away. The learned potential PET-MAD proposed forms at the boundary from 30 starts. r²SCAN relaxed 7 of those forms, mostly the likeliest to be lowest. The perfect crystal, in a cell of 128 sites, was searched likewise. The starts had the guest both on sites and in holes, and an atom that it replaces goes to the perfect crystal. A guest beside a vacancy wasn't tried, and a large one may lie lower there. Relaxations ran to 0.015 eV/Å, looser than the program's default, on 4 k-points with a Gaussian smearing of 0.25 eV. Each energy is a single point on 26 k-points, at a smearing of 0.15 eV, with a search for lower electronic states, extrapolated to no smearing. In those the program solves a few k-points and interpolates to the rest, which isn't its default, and the search's trials take a coarser mesh. The other cells' meshes are about as dense. The other methods are such single points on r²SCAN's lowest structures, scaled to their own volume of Mo: PBEsol (300 eV, lengths × 0.9932) and RPBE (300 eV, lengths × 1.008). Neighbours are an element's atoms up to 1.25 times as far as its nearest. A segregation energy is a form's energy less that of the guest's lowest form in the perfect crystal, so a negative one means that the boundary binds it. Whether the guest would dissolve or precipitate isn't tested.", "known_errors": "In our tests on 14 cases in metals, twice the area moved the lowest segregation energy by 0.04 eV on average (6% of the mean size, and at most 0.20 eV), and the change in the work of separation by 0.05 eV on average (5% of the mean size, and at most 0.39 eV). Harder searches on other potentials found a form over 0.05 eV lower, in the bulk or at the boundary, in none of 40 random cases, and on the faces in 1 of 40.", "lab_check": "This sort missed its lab check, of segregation energies in metals. Differences between guests' enthalpies in one metal were off by 0.43 eV, or 139% of their measured size. The median of three of our higher-energy boundaries stood for a polycrystal. Ours is the lowest site's energy at 0 K, while a measurement is made hot, and averages over many sites.", "clean_boundary": {"method": "r²SCAN", "crystal": "bcc", "sigma": 9, "disorientation_deg": 38.94, "energy_J_m2": 2.258, "excess_volume_A": 0.25, "work_of_separation_J_m2": 4.32, "roomiest_hole_radius_A": 2.11, "roomiest_hole_radius_in_the_bulk_A": 1.76, "repeat_in_coincidence_cells": 1, "found_by": "A search of 2,427 trials on interatomic potentials, ranked by the learned PET-MAD, varied the grains' slide, the boundary's number of atoms and its repeat, at the crystal's composition. r²SCAN relaxed the lowest candidates, and this is the lowest of those that ended soundly, or the simplest that ties with it. Another form lies within 3% of its energy."}, "in_the_perfect_crystal": [{"form": "in place of Mo", "r²SCAN": {"site_without_the_guest": {"neighbours": "14 Mo at a mean 2.91 Å", "Voronoi_volume_A3": 15.6}, "guest_to_neighbours_A": {"Mo": [2.78, 2.78, 2.78, 2.78, 2.78, 2.78, 2.78, 2.78, 3.17, 3.17, 3.17, 3.17, 3.17, 3.17]}, "guest_Voronoi_volume_A3": 16.4, "largest_move_of_the_host_A": 0.05, "guest_Bader_charge_e": 1.2}}], "at_the_boundary": [{"form": "in place of Mo, 1.0 Å from the plane (the roomiest site)", "such_places_per_nm2": 3.36, "r²SCAN": {"site_without_the_guest": {"neighbours": "13 Mo at a mean 3.01 Å", "Voronoi_volume_A3": 18.6}, "guest_off_that_site_A": 0.4, "guest_to_neighbours_A": {"Mo": [2.8, 2.8, 2.95, 2.95, 2.96, 2.96, 3.09, 3.17, 3.27, 3.31, 3.33, 3.34, 3.37]}, "guest_Voronoi_volume_A3": 19.9, "largest_move_of_the_host_A": 0.13, "guest_Bader_charge_e": 1.38, "segregation_energy_eV": -1.49}}, {"form": "in place of Mo, 1.1 Å from the plane", "such_places_per_nm2": 3.36, "r²SCAN": {"site_without_the_guest": {"neighbours": "12 Mo at a mean 2.92 Å", "Voronoi_volume_A3": 17.2}, "guest_off_that_site_A": 0.32, "guest_to_neighbours_A": {"Mo": [2.78, 2.78, 2.87, 2.89, 2.89, 3.0, 3.0, 3.06, 3.12, 3.13, 3.15, 3.36, 3.37, 3.43]}, "guest_Voronoi_volume_A3": 18.6, "largest_move_of_the_host_A": 0.18, "guest_Bader_charge_e": 1.29, "segregation_energy_eV": -0.58}}, {"form": "in place of Mo, 2.3 Å from the plane", "such_places_per_nm2": 3.36, "r²SCAN": {"site_without_the_guest": {"neighbours": "13 Mo at a mean 2.91 Å", "Voronoi_volume_A3": 16.4}, "guest_to_neighbours_A": {"Mo": [2.77, 2.79, 2.79, 2.88, 2.88, 2.88, 2.91, 2.91, 2.92, 3.12, 3.23, 3.23, 3.28, 3.3]}, "guest_Voronoi_volume_A3": 17.6, "largest_move_of_the_host_A": 0.13, "guest_Bader_charge_e": 1.29, "segregation_energy_eV": -0.28}}, {"form": "in place of Mo, 0.6 Å from the plane", "such_places_per_nm2": 3.36, "r²SCAN": {"site_without_the_guest": {"neighbours": "14 Mo at a mean 2.98 Å", "Voronoi_volume_A3": 16.9}, "guest_to_neighbours_A": {"Mo": [2.8, 2.8, 2.84, 2.84, 2.86, 2.89, 2.9, 3.01, 3.03, 3.2, 3.3, 3.3, 3.35, 3.35]}, "guest_Voronoi_volume_A3": 18.1, "largest_move_of_the_host_A": 0.11, "guest_Bader_charge_e": 1.19, "segregation_energy_eV": -0.21}}, {"form": "in place of Mo, 3.2 Å from the plane", "such_places_per_nm2": 3.36, "r²SCAN": {"site_without_the_guest": {"neighbours": "12 Mo at a mean 2.87 Å", "Voronoi_volume_A3": 15.8}, "guest_to_neighbours_A": {"Mo": [2.67, 2.75, 2.75, 2.79, 2.79, 2.82, 2.84, 2.85, 3.18, 3.19, 3.21, 3.21, 3.28, 3.28]}, "guest_Voronoi_volume_A3": 16.6, "largest_move_of_the_host_A": 0.08, "guest_Bader_charge_e": 1.18, "segregation_energy_eV": -0.09}}, {"form": "in place of Mo, 3.8 Å from the plane", "such_places_per_nm2": 3.36, "r²SCAN": {"site_without_the_guest": {"neighbours": "14 Mo at a mean 2.91 Å", "Voronoi_volume_A3": 15.7}, "guest_to_neighbours_A": {"Mo": [2.76, 2.76, 2.76, 2.8, 2.81, 2.81, 2.86, 3.01, 3.07, 3.07, 3.15, 3.19, 3.19, 3.21]}, "guest_Voronoi_volume_A3": 16.8, "largest_move_of_the_host_A": 0.29, "guest_Bader_charge_e": 1.24, "segregation_energy_eV": -0.07}}, {"form": "in place of Mo, 0.5 Å from the plane (the tightest site)", "such_places_per_nm2": 3.36, "r²SCAN": {"site_without_the_guest": {"neighbours": "10 Mo at a mean 2.74 Å", "Voronoi_volume_A3": 14.9}, "guest_to_neighbours_A": {"Mo": [2.49, 2.55, 2.66, 2.78, 2.78, 2.85, 2.97, 2.97, 2.99, 3.0, 3.1]}, "guest_Voronoi_volume_A3": 16.1, "largest_move_of_the_host_A": 0.15, "guest_Bader_charge_e": 0.88, "segregation_energy_eV": 0.86}}], "lowest_form": {"segregation_energy_eV": {"r²SCAN": -1.49, "PBEsol": -1.35, "RPBE": -1.34}, "agreement": "The methods agree on the sign. In r²SCAN, PBEsol and RPBE the boundary binds the guest. They span 0.15 eV, or 10% of the largest."}, "cohesion": {"method": "The cell is parted at the weakest cut that was found for the clean boundary (others may be as weak) by 13 Å of vacuum, with a dipole correction, and relaxed. The change in the work of separation is the guest's energy on the faces less that in its lowest form at the boundary (Rice and Wang's measure), so a positive one strengthens it and a negative one embrittles it. This is ideal brittle parting, with no plasticity, and it matters only as far as the guest gathers there. r²SCAN relaxed 3 of the potential's forms on the faces. Some places that would also draw an added Mo atom out of the perfect crystal aren't counted for an added guest.", "lab_check": "This sort passed its lab check, of the sign of a guest's effect on cohesion in metals. Most of those measurements are loose, and the size of the change is unchecked.", "with_the_guest_in_its_lowest_form_on_or_just_under_either_face": {"form": "in place of Mo, 0.3 Å beyond the outermost plane of a face", "r²SCAN": {"site_without_the_guest": {"neighbours": "6 Mo at a mean 2.74 Å"}, "guest_off_that_site_A": 0.31, "guest_to_neighbours_A": {"Mo": [2.77, 2.77, 2.87, 2.87, 3.11, 3.11, 3.22]}, "largest_move_of_the_host_A": 0.08, "guest_Bader_charge_e": 1.01, "change_in_work_function_eV": -0.27, "segregation_energy_eV": -1.26}, "change_in_work_of_separation_eV_per_guest": {"r²SCAN": 0.23, "PBEsol": 0.09, "RPBE": 0.24}, "at_this_coverage": {"r²SCAN": {"J_m2": 0.04, "percent_of_the_clean_work": 1.0}}, "agreement": "The methods agree on the sign. In r²SCAN, PBEsol and RPBE it raises the work of separation of the boundary. They span 0.15 eV, or 62% of the largest."}, "with_the_guest_left_where_that_cut_finds_it": {"form": "in place of Mo, 0.6 Å beneath the outermost plane of a face, though open to the vacuum", "r²SCAN": {"site_without_the_guest": {"neighbours": "10 Mo at a mean 2.84 Å"}, "guest_off_that_site_A": 0.39, "guest_to_neighbours_A": {"Mo": [2.82, 2.82, 2.83, 2.83, 2.93, 2.97, 3.07, 3.13, 3.32, 3.32]}, "largest_move_of_the_host_A": 0.1, "guest_Bader_charge_e": 1.13, "change_in_work_function_eV": 0.0, "segregation_energy_eV": -1.11}, "change_in_work_of_separation_eV_per_guest": {"r²SCAN": 0.38, "PBEsol": 0.27, "RPBE": 0.36}, "at_this_coverage": {"r²SCAN": {"J_m2": 0.07, "percent_of_the_clean_work": 1.6}}, "agreement": "The methods agree on the sign. In r²SCAN, PBEsol and RPBE it raises the work of this parting, which isn't the easiest. They span 0.11 eV, or 29% of the largest."}}, "structure": {"about": "The lowest form at the boundary, relaxed in r²SCAN, in Å, from the guest outwards. The boundary is normal to z.", "cell": [[6.684, 6.684, 0.0], [-6.684, 6.684, 0.0], [0.0, 0.0, 25.712]], "atoms": "Zr 0.00 0.00 0.00; Mo -2.31 -1.57 -0.03; Mo 2.31 -1.57 -0.03; Mo -2.29 1.28 -1.34; Mo 2.29 1.28 -1.34; Mo -2.29 1.41 1.25; Mo 2.29 1.41 1.25; Mo 0.00 -3.09 -0.03; Mo 0.00 -2.22 2.27; Mo 0.00 2.77 -1.74; Mo 0.00 0.73 3.23; Mo 0.00 -2.36 -2.35; Mo 0.00 0.58 -3.29; Mo 0.00 2.90 1.71; Mo -2.22 -0.76 2.68; Mo 2.22 -0.76 2.68; Mo -2.22 -0.91 -2.76; Mo 2.22 -0.91 -2.76; Mo -2.21 3.67 -0.05; Mo 2.21 3.66 -0.05; Mo -4.48 -0.01 0.42; Mo 4.48 -0.01 0.42; Mo -2.23 -3.78 1.72; Mo 2.23 -3.78 1.72; Mo -2.23 -3.96 -1.71; Mo 2.23 -3.96 -1.71; Mo -2.23 2.04 -3.85; Mo 2.23 2.04 -3.85; Mo -2.23 2.20 3.81; Mo 2.23 2.20 3.81; Mo 0.00 -1.49 4.83; Mo 0.00 -1.67 -4.88; Mo 0.00 5.18 -0.02; Mo -2.23 4.34 -2.38; Mo 2.23 4.34 -2.38; Mo 0.00 -5.31 1.24; Mo 4.47 -2.21 2.29; Mo -4.47 -2.21 2.29; Mo -4.47 0.72 3.26; Mo 4.47 0.72 3.26; Mo -4.46 0.56 -3.30; Mo 4.47 0.56 -3.30; Mo 0.00 3.52 -4.37; Mo 0.00 -5.46 -1.36; Mo 0.00 3.70 4.32; Mo -2.23 -2.98 4.32; Mo 2.23 -2.98 4.32; Mo -2.23 0.00 5.36; Mo 2.23 0.00 5.36; Mo -2.22 -3.16 -4.36; Mo 2.23 -3.16 -4.36; Mo -2.22 -0.19 -5.41; Mo 2.23 -0.19 -5.41; Mo 0.00 -4.48 3.80; Mo 0.00 -4.65 -3.84; Mo 0.00 1.48 5.87; Mo 0.00 1.30 -5.93; Mo 0.00 5.77 -2.80; Mo 0.00 5.92 2.71; Mo 4.45 -1.49 4.83; Mo -4.45 -1.49 4.83; Mo -4.45 -1.67 -4.90; Mo 4.45 -1.67 -4.90; Mo -2.23 2.78 -6.46; Mo 2.23 2.78 -6.46; Mo 0.00 -3.70 6.41; Mo -2.23 2.97 6.42; Mo 2.23 2.97 6.42; Mo 0.00 -0.73 7.45; Mo -4.46 1.48 5.88; Mo 4.46 1.48 5.88; Mo -4.45 1.30 -5.93; Mo 4.46 1.30 -5.93; Mo 0.00 -3.90 -6.46; Mo 0.00 -0.93 -7.51; Mo -2.23 -2.22 6.94; Mo 2.23 -2.22 6.94; Mo -2.22 -2.41 -6.99; Mo 2.22 -2.41 -6.99; Mo 0.00 4.27 -6.99; Mo 0.00 4.46 6.94; Mo 2.23 0.75 7.97; Mo -2.23 0.75 7.97; Mo -2.23 0.55 -8.04; Mo 2.23 0.55 -8.04; Mo 0.00 6.49 -5.42; Mo 0.00 6.68 5.37; Mo -4.45 -0.73 7.46; Mo 4.45 -0.73 7.46; Mo -4.45 -0.93 -7.51; Mo 4.46 -0.93 -7.51; Mo 0.00 2.04 -8.55; Mo 0.00 2.25 8.52; Mo 0.00 -2.95 9.02; Mo 0.00 -3.14 -9.06; Mo -2.23 -4.43 8.52; Mo 2.23 -4.43 8.52; Mo -4.45 2.04 -8.55; Mo 4.46 2.04 -8.55; Mo 0.00 -5.93 7.97; Mo -2.23 -1.47 9.59; Mo 2.23 -1.47 9.59; Mo 2.23 3.54 -9.06; Mo -2.23 3.54 -9.06; Mo -2.23 3.73 9.03; Mo 2.23 3.73 9.03; Mo -2.23 -1.68 -9.62; Mo 2.23 -1.68 -9.62; Mo 0.00 0.02 10.07; Mo 0.00 -6.13 -8.04; Mo 0.00 -0.20 -10.18; Mo -2.23 1.45 10.48; Mo 2.23 1.45 10.48; Mo 0.00 5.01 -9.62; Mo -2.23 1.25 -10.59; Mo 2.23 1.25 -10.59; Mo 0.00 5.21 9.59; Mo -4.45 0.02 10.07; Mo 4.45 0.02 10.07; Mo -4.45 -0.20 -10.18; Mo 4.46 -0.20 -10.18; Mo 0.00 2.81 -11.15; Mo 0.00 3.06 11.20; Mo 0.00 -2.14 11.50; Mo 0.00 -5.24 10.48; Mo 0.00 -2.37 -11.64; Mo 0.00 -5.44 -10.59; Mo -2.23 -3.62 11.20; Mo 2.23 -3.62 11.20; Mo -2.23 -3.87 -11.15; Mo 2.23 -3.87 -11.15; Mo -4.45 -2.14 11.50; Mo 4.46 -2.14 11.50; Mo -2.23 4.32 -11.64; Mo 2.23 4.32 -11.64; Mo -2.23 -0.96 -12.45; Mo 2.23 -0.96 -12.45; Mo 0.00 0.55 12.84; Mo -2.23 2.07 12.81; Mo 2.23 2.07 12.81; Mo -4.45 0.55 12.84; Mo 4.46 0.55 12.84; Mo 0.00 -4.62 12.81; Mo 0.00 5.72 -12.45"}, "run_times": ["relaxations with the learned potential PET-MAD, which propose the guest's sites, 3 runs (128 to 144 atoms): 69 to 186 s each on 16 vCPUs (AMD EPYC, Intel Xeon).", "r²SCAN relaxation, 13 runs (128 to 144 atoms): 177 to 1,680 s each on 8 vCPUs (AMD EPYC, AMD EPYC 9755, Intel Xeon).", "r²SCAN single point, with a search for lower electronic states, in the DFT code, 3 runs (128 to 144 atoms): 340 to 1,186 s each on 16 vCPUs (AMD EPYC).", "PBEsol stresses of the perfect crystal, for its lattice, in the DFT code (1 atoms): 5 s on 16 vCPUs (AMD EPYC).", "PBEsol single point, with a search for lower electronic states, in the DFT code, 2 runs (128 atoms): 144 to 227 s each on 16 vCPUs (AMD EPYC).", "RPBE stresses of the perfect crystal, for its lattice, in the DFT code (1 atoms): 4 s on 16 vCPUs (AMD EPYC).", "RPBE single point, with a search for lower electronic states, in the DFT code, 2 runs (128 atoms): 100 to 154 s each on 16 vCPUs (AMD EPYC, Intel Xeon).", "r²SCAN single point, with a search for lower electronic states, in the DFT code, 9 runs (144 atoms): 40 to 87 s each on one H100.", "PBEsol single point, with a search for lower electronic states, in the DFT code, 3 runs (144 atoms): 29 to 31 s each on one H100.", "PBEsol single point, with a search for lower electronic states, in the DFT code, 2 runs (144 atoms): 23 to 28 s each on one H200.", "RPBE single point, with a search for lower electronic states, in the DFT code, 3 runs (144 atoms): 22 to 34 s each on one H100.", "RPBE single point, with a search for lower electronic states, in the DFT code, 2 runs (144 atoms): 20 to 29 s each on one H200.", "r²SCAN relaxation, in which at least one calculation stopped for want of memory: 480 s on 8 vCPUs (AMD EPYC).", "r²SCAN relaxation (144 atoms): 19 s on one H200.", "r²SCAN relaxation, 4 runs (144 atoms): 19 to 21 s each on one H100.", "r²SCAN single point, with a search for lower electronic states, in the DFT code (144 atoms): 61 s on one H200."]}